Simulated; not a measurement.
{"formula": "Mo2N", "space_group": "P6_3/mmc", "property": "plasma frequency and Fermi velocity", "method": {"name": "r²SCAN", "program": "The DFT code and BoltzTraP2 26.3.1", "known_error": "In our tests on 28 metals, its plasma frequencies missed the measured ones by 13% in the median and were mostly too high, most of all in the magnets Fe and FeSn, at 1.7 and 2.6 times the measured."}, "notes": ["BoltzTraP2 interpolated the bands from 1344 irreducible k-points. The sums over the Fermi surface are at 300 K, without spin–orbit coupling. The plasma frequency is Drude's, unscreened. All electrons are taken to have one mean free path λ, which isn't calculated. Correlations that make electrons heavier are left out."], "structure": {"cell": {"a": 2.856, "c": 10.208}, "sites": [["Mo", "4f", "1/3", "2/3", 0.6128], ["N", "2c", "1/3", "2/3", 0.25]], "relaxed_in": "r²SCAN", "starting_structure": "a guess, made by putting other elements into another crystal's structure, and relaxing or resizing it with learned potentials"}, "values": {"plasma_frequency_eV": 5.09, "rms_fermi_velocity_1e5_m_per_s": 3.81, "resistivity_times_mean_free_path_1e-16_ohm_m2": 7.89, "lowest_plasma_frequency_eV": 4.95, "highest_plasma_frequency_eV": 5.16, "resistivity_times_mean_free_path_along_best_axis_1e-16_ohm_m2": 7.84, "resistivity_times_mean_free_path_along_worst_axis_1e-16_ohm_m2": 8.0}, "ground_state": {"method": "r²SCAN", "program": "dft", "energy_above_hull_meV_per_atom": 19, "magnetic_order": "none"}, "notes_on_the_results": {"notes": ["The plasma frequency is 5.16 eV in the ab plane and 4.95 along c, with a root mean square of 5.09.", "The resistivity times λ is 7.84 × 10⁻¹⁶ Ω m² in the ab plane and 8.00 along c, with a harmonic mean of 7.89."]}, "run_times": {"this_property": ["r²SCAN single point with band energies, 5 runs (6 atoms, 784 k-points): from 5 s (bands at 90 k-points) to 9 s (bands at 320 k-points) on 4 vCPUs (AMD EPYC), summing to 37 s.", "r²SCAN single point with band energies, 2 runs (6 atoms, 784 k-points): 6 s (bands at 510 k-points) and 6 s (bands at 1,344 k-points) on 16 vCPUs (AMD EPYC).", "BoltzTraP2, band interpolation and Boltzmann transport, 4 runs (6 atoms, 8 bands): from 10 s (90 irreducible k-points) to 36 s (1,344 irreducible k-points) on 4 vCPUs (AMD EPYC), summing to 73 s.", "Together these used 11 vCPU-minutes."]}}